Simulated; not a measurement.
{"formula": "Sc4SBr6", "space_group": "Pbam", "property": "plasma frequency and Fermi velocity", "method": {"name": "r²SCAN+rVV10", "program": "The DFT code and BoltzTraP2 26.3.1", "known_error": "In our tests on 28 metals, its plasma frequencies missed the measured ones by 13% in the median and were mostly too high, most of all in the magnets Fe and FeSn, at 1.7 and 2.6 times the measured."}, "notes": ["BoltzTraP2 interpolated the bands from 468 irreducible k-points. The sums over the Fermi surface are at 300 K, without spin–orbit coupling. The plasma frequency is Drude's, unscreened. All electrons are taken to have one mean free path λ, which isn't calculated. Correlations that make electrons heavier are left out."], "caution": "Some of these results are doubtful; see the notes after them.", "structure": {"cell": {"a": 12.249, "b": 12.855, "c": 3.785}, "sites": [["Sc", "4g", 0.1246, 0.1488, 0], ["Sc", "4h", 0.1056, 0.9199, 0.5], ["S", "2a", 0, 0, 0], ["Br", "4g", 0.2378, 0.8252, 0], ["Br", "4h", 0.0153, 0.2594, 0.5], ["Br", "4h", 0.238, 0.5731, 0.5]], "relaxed_in": "r²SCAN+rVV10", "starting_structure": "a guess, made by putting other elements into another crystal's structure, and relaxing or resizing it with learned potentials"}, "values": {"plasma_frequency_eV": 1.94, "rms_fermi_velocity_1e5_m_per_s": 3.62, "resistivity_times_mean_free_path_1e-16_ohm_m2": 51.3, "lowest_plasma_frequency_eV": 0.13, "highest_plasma_frequency_eV": 3.36, "resistivity_times_mean_free_path_along_best_axis_1e-16_ohm_m2": 17.2, "resistivity_times_mean_free_path_along_worst_axis_1e-16_ohm_m2": null}, "ground_state": {"method": "r²SCAN+rVV10", "program": "dft", "energy_above_hull_meV_per_atom": 10, "magnetic_order": "none"}, "notes_on_the_results": {"notes": ["The plasma frequency is 3.36 eV along c, 0.15 along b and 0.13 along a, with a root mean square of 1.94. On their own k-mesh, these sums have 0.30 states per eV and atom at the Fermi level.", "The resistivity times λ is 17.2 × 10⁻¹⁶ Ω m² along c, 7800 along b and 9600 along a, with a harmonic mean of 51.3. A product of over 999 isn't given as a value, since it is only rough, and the k-mesh's noise can make it far too low.", "A plasma frequency under 0.2 eV may be mostly the k-mesh's noise.", "Its free electrons move almost only along one direction. Such a metal often opens a gap by a Peierls distortion, which needs a larger cell or less symmetry than the relaxation allows."]}, "run_times": {"this_property": ["r²SCAN+rVV10 single point with band energies, 7 runs (22 atoms, 108 k-points): from 21 s (bands at 32 k-points) to 78 s (bands at 320 k-points) on 16 vCPUs (Intel Xeon), summing to 5.9 min.", "BoltzTraP2, band interpolation and Boltzmann transport, 4 runs (22 atoms): from 3 s (7 bands, 32 irreducible k-points) to 5 s (8 bands, 78 irreducible k-points) on 4 vCPUs (Intel Xeon), summing to 16 s.", "Together these used 96 vCPU-minutes."]}}